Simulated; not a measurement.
{"property": "how strain changes a point defect's energies", "host": "bixbyite In2O3", "formula": "In2O3", "defect": "Ga on a site of In paired with Si on a site of In", "symbol": "Ga_In–Si_In", "method": "Plane-wave PAW DFT, in a supercell of 160 sites with one k-point away from Γ, Gaussian smearing of 0.01 eV and no symmetry, at 0 K and without vibrations, dispersion or spin–orbit coupling. Each charge starts from its own lowest site, structure and spin, which a search of many sites, rebonded shapes and random moves had found in r²SCAN and HSE06, without strain and with an older build. HSE06 relaxed the atoms to 0.005 eV/Å without strain, and to 0.01 at each strain of the series. DD-r²SCAN and r²SCAN each moved the atoms again, without strain. Each method has its own lattice and elastic constants, and its cutoff's middle is 510 eV in HSE06, 570 eV in DD-r²SCAN and 570 eV in r²SCAN. DD-r²SCAN is a dielectric-dependent global hybrid on r²SCAN, whose 23.2% of exact exchange is the inverse of r²SCAN's optical permittivity. Each relaxed cell was searched for lower electronic states. A strained one starts from the unstrained structure and magnetic order, so another form may come lower under strain. Dipoles come from the stress less the perfect supercell's, averaged over the defect's own symmetry. Charged formation energies have Kumagai and Oba's correction, with r²SCAN's static permittivity and its slope in the strain. Their dipoles take the band edge's own slope, in place of the program's estimated offset.", "known_error": "Against measurements, and as a share of their mean size, HSE06 missed the volumes of 12 dopants in Si, Ge, GaAs and diamond by 20% on average, the pressure shifts of 16 levels in Si, Ge, GaAs and InP by 19%, and the traceless dipoles of 6 defects in Si and diamond by 26%, with every clear sign right. Most of those levels' shifts are largely the band's own. No other host was checked, and so no oxide or nitride.", "definitions": "Strain and stress are positive in tension. The conventional cell's a lies along x and its b in the plane of x and y, and tensors are listed as xx, yy, zz, yz, xz and xy. The elastic dipole is minus the formation energy's slope in the strain, with the atoms' chemical potentials fixed. The relaxation volume is that energy's slope in the pressure, where 1 Å³ is 6.24 meV/GPa. It's the crystal's change of volume at a fixed number of sites. An atom's listed neighbours are only its nearest, and may leave out bonds that are over about a tenth longer. A charged defect's values depend on where its electrons go, and have the Fermi level tied to the valence band's top unless they name the conduction band. Where a strain splits either edge, dipoles and slopes take its mean, while the series takes the highest valence state and the lowest conduction one. Under biaxial strain the crystal is a film on the named plane with a free face, and under uniaxial stress a bar along the named direction with free sides, both by linear elasticity. Slopes are for the printed orientation under each equivalent plane or direction. The series takes at each sign the one that lowers the energy most, as if the defect could turn. The values hold only for the printed form and its copies under the host's symmetry. Any form on an unlike site or along an unlike bond wasn't strained, though it can lie close in energy and have slopes of the other sign.", "notes": ["By the search it can also take the charge +2, at which it wasn't strained."], "host_crystal": {"space_group": "Ia-3", "a_b_c_Å": {"HSE06": [10.139, 10.139, 10.139], "DD-r²SCAN": [10.079, 10.079, 10.079], "r²SCAN": [10.157, 10.157, 10.157]}, "volume_per_atom_Å3": {"HSE06": 13.03, "DD-r²SCAN": 12.8, "r²SCAN": 13.1}, "bulk_modulus_GPa": {"HSE06": 171, "DD-r²SCAN": 186, "r²SCAN": 169}, "elastic_constants_in_HSE06_GPa": {"C11": 260, "C12": 127, "C44": 67}, "band_gap_eV": {"HSE06": 2.64, "DD-r²SCAN": 3.67, "r²SCAN": 1.67}, "gap_under_pressure_meV_per_GPa": {"HSE06": 37.1, "DD-r²SCAN": 35.6, "r²SCAN": 33.7}, "dipole_to_add_per_unit_charge_for_the_conduction_band_in_HSE06_eV": [6.3, 6.3, 6.3, 0.0, 0.0, 0.0]}, "states": [{"charge": 1, "net_spin_μB": 0, "structure_in_HSE06": {"point_group_within_0.1_Å": "1", "in_words": "One Si has 4 O at 1.66 to 1.69 Å, and lies 0.34 Å from a site of In, which in the perfect crystal has 6 neighbours at a mean 2.19 Å. One Ga has 4 O at 1.91 to 2.01 Å and 1 O at 2.18 Å, and lies 0.19 Å from a site of In, which in the perfect crystal has 6 neighbours at a mean 2.19 Å. The host's other largest moves are O by 0.66 Å, O by 0.66 Å, O by 0.43 Å and O by 0.33 Å.", "nearest_atoms_Å": ["Si 1.16 0.04 -1.32", "Ga -1.16 -0.04 1.32", "O 0.33 1.16 -0.41", "O 2.15 -0.78 -0.23", "O 2.08 1.06 -2.31", "O 0.14 -0.77 -2.40", "O -0.56 -1.43 0.16", "O -2.55 -1.01 2.21", "O -2.43 1.09 0.31", "O -0.36 1.46 2.40", "O 0.16 -1.15 2.66", "O 2.79 -1.66 -2.74"]}, "Bader_charges_and_volumes_in_HSE06": "Si +3.27 e and 3.1 Å³; Ga +2.00 e and 8.1 Å³; the perfect host's In +1.97 e and 12.1 Å³; the perfect host's O -1.32 e and 13.6 Å³", "elastic_dipole_eV": {"HSE06": [-16.6, -21.8, -15.4, -0.4, -5.1, 0.1], "DD-r²SCAN": [-18.1, -23.3, -16.8, -0.4, -5.5, 0.1], "r²SCAN": [-16.8, -21.8, -15.7, -0.3, -5.2, 0.1]}, "relaxation_volume_Å3": {"HSE06": -16.8, "DD-r²SCAN": -16.7, "r²SCAN": -17.2}, "relaxation_volume_with_the_Fermi_level_at_the_conduction_band_Å3": {"HSE06": -10.9, "DD-r²SCAN": -11.0, "r²SCAN": -11.8}, "slopes_of_the_formation_energy": {"meV_per_%_of_biaxial_strain": {"(0 0 1)": {"HSE06": 234, "DD-r²SCAN": 245, "r²SCAN": 230}, "(0 1 0)": {"HSE06": 108, "DD-r²SCAN": 113, "r²SCAN": 107}, "(1 0 0)": {"HSE06": 210, "DD-r²SCAN": 218, "r²SCAN": 206}}, "meV_per_%_of_strain_under_uniaxial_stress": {"[1 1 0]": {"HSE06": 77, "DD-r²SCAN": 83, "r²SCAN": 76}, "[1 -1 0]": {"HSE06": 81, "DD-r²SCAN": 86, "r²SCAN": 80}, "[1 0 -1]": {"HSE06": -31, "DD-r²SCAN": -33, "r²SCAN": -32}, "[1 0 1]": {"HSE06": 104, "DD-r²SCAN": 111, "r²SCAN": 105}, "[0 1 -1]": {"HSE06": 66, "DD-r²SCAN": 70, "r²SCAN": 66}, "[0 1 1]": {"HSE06": 76, "DD-r²SCAN": 80, "r²SCAN": 74}}}}], "agreement_of_the_methods": "Each of the defect's volumes and slopes has 3 methods. Of the 11 that aren't close to zero, they agree on every sign, and their range is a median 6% of the largest size.", "series_in_HSE06": {"hydrostatic_pressure": {"volume_change_%": [-1.5, 0.0, 1.5], "pressure_GPa": [2.66, 0.0, -2.47], "band_gap_eV": [2.734, 2.637, 2.543], "charge_+1": {"change_in_formation_energy_meV": [-278, 0, 258], "the_same_at_the_conduction_band_meV": [-182, 0, 163], "mean_distance_from_Si_to_its_4_nearest_O_Å": [1.682, 1.683, 1.684], "mean_distance_from_Ga_to_its_4_nearest_O_Å": [1.943, 1.95, 1.958]}}, "biaxial_strain_on_(0 0 1)_unless_another_is_named": {"strain_%": [-2.0, -1.0, 0.0, 1.0, 2.0], "stress_GPa": [-5.54, -2.7, 0.0, 2.56, 4.99], "volume_change_per_unit_strain": 1.02, "band_gap_eV": [2.72, 2.685, 2.637, 2.558, 2.467], "rise_of_the_valence_top_beyond_its_mean_slope_meV": [38, 15, 0, 13, 33], "charge_+1": {"plane": ["(0 0 1)", "(0 0 1)", null, "(0 1 0)", "(0 1 0)"], "change_in_formation_energy_meV": [-468, -228, 0, 108, 199], "the_same_at_the_conduction_band_meV": [-385, -180, 0, 28, 29], "mean_distance_from_Si_to_its_4_nearest_O_Å": [1.677, 1.68, 1.683, 1.682, 1.68], "mean_distance_from_Ga_to_its_4_nearest_O_Å": [1.93, 1.94, 1.95, 1.952, 1.954]}}, "uniaxial_stress_along_[1 1 0]_unless_another_is_named": {"strain_%": [-1.0, 0.0, 1.0], "stress_GPa": [-1.81, 0.0, 1.74], "volume_change_per_unit_strain": 0.35, "band_gap_eV": [2.654, 2.637, 2.612], "rise_of_the_valence_top_beyond_its_mean_slope_meV": [5, 0, 3], "charge_+1": {"direction": ["[1 0 1]", null, "[1 0 -1]"], "change_in_formation_energy_meV": [-106, 0, -35], "the_same_at_the_conduction_band_meV": [-89, 0, -61], "mean_distance_from_Si_to_its_4_nearest_O_Å": [1.682, 1.683, 1.682], "mean_distance_from_Ga_to_its_4_nearest_O_Å": [1.949, 1.95, 1.951]}}}, "run_times": ["HSE06 relaxation and search for lower states of the perfect supercell, in the DFT code (160 atoms): 33 s on one H200.", "HSE06 relaxation and search for lower states, in the DFT code (160 atoms): 36 s on one H100.", "HSE06 relaxations and searches for lower states under strain of the perfect supercell, in the DFT code (160 atoms): 53 s on one H100.", "HSE06 relaxations and searches for lower states under strain of the perfect supercell, in the DFT code, 4 runs (160 atoms): 63 to 116 s each on one H200.", "HSE06 relaxations and searches for lower states under strain, in the DFT code (160 atoms): 253 s on one H100.", "DD-r²SCAN relaxation and search for lower states of the perfect supercell, in the DFT code (160 atoms): 50 s on one H100.", "DD-r²SCAN relaxation and search for lower states, in the DFT code (160 atoms): 48 s on one H100.", "r²SCAN relaxation and search for lower states of the perfect supercell, in the DFT code (160 atoms): 91 s on 16 vCPUs (AMD EPYC).", "r²SCAN relaxation and search for lower states, in the DFT code (160 atoms): 161 s on 16 vCPUs (Intel Xeon 6975P-C)."]}